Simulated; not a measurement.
{"formula": "Sr6MgRu2O12", "space_group": "C2/m", "property": "effective masses", "method": {"name": "r²SCAN without spin–orbit coupling or phonons, as the bare bands' conductivity masses, averaged over each edge's carriers at 300 K", "program": "The DFT code and BoltzTraP2 26.3.1", "known_error": "We have no test on magnets or on bands as narrow as its electrons' and holes', whose masses depend strongly on the functional, and whose real carriers often hop as small polarons."}, "notes": ["A carrier's mass is the harmonic mean over directions.", "The distance to the next band is the least at one k-point, among the states within 0.1 eV of the edge.", "The moments are held in their order, which a real crystal may have lost at 300 K. Another order, even of nearly the same energy, can halve or double a heavy mass.", "The calculated cell is nearly 3 copies of a smaller one. That folds the bands, so the next band can be the same one, brought from another wavevector.", "The remaining notes are on the crystal's structure and ground state.", "r²SCAN can choose the wrong magnetic order, or give one to a crystal that really has none."], "caution": "Some of these results are doubtful; see the notes after them.", "structure": {"cell": {"a": 16.541, "b": 5.516, "c": 6.903, "beta": 113.54}, "sites": [["Sr", "4i", 0.1128, 0, 0.7081], ["Sr", "4i", 0.2084, 0, 0.2913], ["Sr", "4i", 0.4512, 0, 0.7107], ["Mg", "2a", 0, 0, 0], ["Ru", "4i", 0.334, 0, 0.001], ["O", "4e", 0.25, 0.25, 0], ["O", "4i", 0.057, 0, 0.3317], ["O", "4i", 0.281, 0, 0.6839], ["O", "4i", 0.3853, 0, 0.315], ["O", "8j", 0.086, 0.2585, -0.0002]], "relaxed_in": "r²SCAN", "starting_structure": "a guess, made by putting other elements into another crystal's structure, and relaxing or resizing it with learned potentials"}, "values": {"electron_mass_mₑ": 6.9, "electron_masses_by_direction_mₑ": {"along b": 3.4, "at 7° from a": 9.6, "at 7° from the normal to the ab plane": 31}, "electron_density_of_states_mass_mₑ": 8.5, "effective_density_of_conduction_states_at_300_K_per_cm3": 6.3e+20, "distance_to_the_next_conduction_band_of_its_spin_eV": 0.0, "hole_mass_mₑ": 3.9, "hole_masses_by_direction_mₑ": {"along b": 3.0, "at 3° from a": 3.7, "at 3° from the normal to the ab plane": 6.2}, "hole_density_of_states_mass_mₑ": 6.4, "effective_density_of_valence_states_at_300_K_per_cm3": 4.1e+20, "distance_to_the_next_valence_band_of_its_spin_eV": 0.0}, "ground_state": {"method": "r²SCAN", "program": "dft", "energy_above_hull_meV_per_atom": 0, "magnetic_order": "antiferromagnetic"}, "notes_on_the_results": {"notes": ["Two bands of one spin meet at the valence top.", "The gap of these bands, 1.41 eV, is well under HSE06's, 2.60, so their edges may be other states than the real ones, or have other shapes.", "The remaining notes are on the crystal's structure and ground state.", "Without a U, the gap in r²SCAN of a compound with moments on an open d shell can be several times too narrow.", "The ground state leaves out spin–orbit coupling, which is strong on Ru, and can change or remove the moments, and with them the order and any gap."]}, "run_times": {"this_property": ["r²SCAN single point with band energies, 5 runs (21 atoms, 144 k-points, spin-polarised): from 39 s (bands at 58 k-points) to 2.4 min (bands at 320 k-points) on 16 vCPUs (AMD EPYC), summing to 9.4 min.", "BoltzTraP2, band interpolation and Boltzmann transport (21 atoms, 16 bands, 591 irreducible k-points): 12 s on 4 vCPUs (AMD EPYC).", "Together these used 2.5 vCPU-hours."]}}